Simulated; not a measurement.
{"series": "Adsorption of substituted benzenes on TiN(111), with a full layer of NH in the places of the next N", "what_changes": "the substituent", "about": "These values are gathered from the members' own records, and the series may have further members that aren't given here. A pair of members is compared in the methods that have both. The methods disagree on it if two put it in opposite orders, each by more than any stated margin, and it's otherwise too close to tell if one is within that margin. Signs are counted likewise. A percentage is null where the mean size is within the margin. Agreement between methods doesn't show that they're right.", "quantities": [{"quantity": "adsorption energy, in eV", "methods_and_checks": ["Plane-wave PAW DFT, with one adsorbate in a periodic slab's cell. A learned potential proposed the poses, r²SCAN+rVV10 relaxed the best, and the other functionals took its lowest structure, which they relaxed again on metals and left as it was elsewhere, so another form may be lower in them. Each value is for the lowest structure found in which the adsorbate stays whole, counted from the clean slab and the free adsorbate, and is negative for binding. A member that reacted in every start, or in effect in its lowest structure, is missing. Reactions weren't searched for and no barrier was calculated, so a member with no remark on a lower product may be only metastable too. Members can also differ in their cell, as each one's coverage shows, and unlike surfaces in their slab's thickness and in how fully they're ended."], "members": [{"member": "C6H6", "note": "1.1 per nm²; no bond to the surface; its class is unchecked against measurements", "r²SCAN+rVV10": -0.48, "rev-vdW-DF2": -0.4, "vdW-DF2": -0.41}, {"member": "aniline", "note": "1.1 per nm²; no bond to the surface; its class is unchecked against measurements", "r²SCAN+rVV10": -0.6, "rev-vdW-DF2": -0.5, "vdW-DF2": -0.51}, {"member": "phenol", "note": "1.1 per nm²; hydrogen-bonded; its class is unchecked against measurements", "r²SCAN+rVV10": -0.6, "rev-vdW-DF2": -0.48, "vdW-DF2": -0.49}, {"member": "PhSH", "note": "1.1 per nm²; no bond to the surface; its class is unchecked against measurements", "r²SCAN+rVV10": -0.62, "rev-vdW-DF2": -0.52, "vdW-DF2": -0.53}, {"member": "benzaldehyde", "note": "1.1 per nm²; hydrogen-bonded; its class is unchecked against measurements", "r²SCAN+rVV10": -0.73, "rev-vdW-DF2": -0.62, "vdW-DF2": -0.61}], "agreement": {"margin": 0.05, "all methods": {"on_each_member's_sign": {"agree": 5, "disagree": 0}, "on_each_pair's_order": {"agree": 7, "disagree": 0, "too_close_to_tell": 3}}, "rev-vdW-DF2 against r²SCAN+rVV10": {"on_each_member's_sign": {"agree": 5, "disagree": 0}, "on_each_pair's_order": {"agree": 7, "disagree": 0, "too_close_to_tell": 3}, "mean_difference": 0.102, "mean_absolute_difference_as_percent_of_the_mean_size": 16.8, "mean_absolute_difference_in_changes_between_members_as_percent_of_their_mean_size": 17.3}, "vdW-DF2 against r²SCAN+rVV10": {"on_each_member's_sign": {"agree": 5, "disagree": 0}, "on_each_pair's_order": {"agree": 7, "disagree": 0, "too_close_to_tell": 3}, "mean_difference": 0.096, "mean_absolute_difference_as_percent_of_the_mean_size": 15.8, "mean_absolute_difference_in_changes_between_members_as_percent_of_their_mean_size": 23.1}}}]}